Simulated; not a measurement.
{"series": "Solutes and the host's own atoms diffusing along the coincidence interface of hcp Co(0001) with N-terminated TiN(111)", "what_changes": "the moving element", "about": "These values are gathered from the members' own records, and the series may have further members that aren't given here. A pair of members is compared in the methods that have both. The methods disagree on it if two put it in opposite orders, each by more than any stated margin, and it's otherwise too close to tell if one is within that margin. Signs are counted likewise. A percentage is null where the mean size is within the margin. Agreement between methods doesn't show that they're right.", "quantities": [{"quantity": "activation energy in the easiest direction, in eV", "methods_and_checks": ["Each activation energy counts from the lowest state in its own cell, so an interface that binds the mover can have a higher one than the crystal and still carry more. H, B, C, N and O were made to travel only as interstitials. Guests weren't tried inside the liner or cap. This sort missed its lab check, of activation energies along wires' interfaces. Differences between liners or caps were off by 0.39 eV, or 128% of their measured size. Real liners and caps are often amorphous, and ours are crystals."], "members": [{"member": "H"}, {"member": "C"}, {"member": "N"}, {"member": "O"}, {"member": "P"}, {"member": "S"}, {"member": "Co's own atoms"}, {"member": "Cu"}, {"member": "W"}]}, {"quantity": "segregation energy of the lowest state, in eV (negative where it's bound)", "methods_and_checks": ["Each activation energy counts from the lowest state in its own cell, so an interface that binds the mover can have a higher one than the crystal and still carry more. H, B, C, N and O were made to travel only as interstitials. Guests weren't tried inside the liner or cap. This sort missed its lab check, of activation energies along wires' interfaces. Differences between liners or caps were off by 0.39 eV, or 128% of their measured size. Real liners and caps are often amorphous, and ours are crystals."], "members": [{"member": "H"}, {"member": "C"}, {"member": "N"}, {"member": "O"}, {"member": "P"}, {"member": "S"}, {"member": "Cu"}, {"member": "W"}]}, {"quantity": "activation energy in the easiest direction less the perfect crystal's, in eV", "methods_and_checks": ["Each activation energy counts from the lowest state in its own cell, so an interface that binds the mover can have a higher one than the crystal and still carry more. H, B, C, N and O were made to travel only as interstitials. Guests weren't tried inside the liner or cap. This sort missed its lab check, of activation energies along wires' interfaces. Differences between liners or caps were off by 0.39 eV, or 128% of their measured size. Real liners and caps are often amorphous, and ours are crystals."], "members": [{"member": "H"}, {"member": "C"}, {"member": "N"}, {"member": "O"}, {"member": "P"}, {"member": "S"}, {"member": "Co's own atoms"}, {"member": "Cu"}, {"member": "W"}]}, {"quantity": "activation energy of that mover's dilute flux in the easiest direction less the perfect crystal's, in eV (with the segregation energy counted)", "methods_and_checks": ["Each activation energy counts from the lowest state in its own cell, so an interface that binds the mover can have a higher one than the crystal and still carry more. H, B, C, N and O were made to travel only as interstitials. Guests weren't tried inside the liner or cap. This sort missed its lab check, of activation energies along wires' interfaces. Differences between liners or caps were off by 0.39 eV, or 128% of their measured size. Real liners and caps are often amorphous, and ours are crystals."], "members": [{"member": "H"}, {"member": "C"}, {"member": "N"}, {"member": "O"}, {"member": "P"}, {"member": "S"}, {"member": "Cu"}, {"member": "W"}]}]}